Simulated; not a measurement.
{"reaction": "Mo((CH3)3CN)2(N(CH3)2)2 + Al(CH3)3 → Mo((CH3)3CN)2(N(CH3)2)(CH3) + Al(N(CH3)2)(CH3)2", "what": "Exchange of ligands in the gas: N(CH3)2 on Mo changes places with CH3 on the Al of Al(CH3)3.", "abbreviations": {"(CH3)3CN": "tert-butylimido, bound by N"}, "about": "One reaction of two uncharged molecules in the gas. The first is a precursor for atomic layer or chemical vapour deposition, a fragment of one or the product of its earlier exchanges, and the other a co-reactant, etchant, by-product or radical that it may meet. Such reactions run where doses overlap, and are only analogues of those on a surface. The reaction was listed by rule, so the same pair may react faster in another way, and its molecules may never have been made. Each is taken as a monomer, though some, such as BH3 and many of Al's, dimerise. Formulas show which atoms are joined, and no multiple bonds.", "method": {"program": "PySCF 2.15.1, in Gaussian basis sets with density fitting. Elements beyond Kr have scalar-relativistic core potentials, and lighter ones no relativity.", "search": "The learned potential OrbMol-v2 searched each molecule's shapes, conformers and spins. It sought the path from random guesses with the bonds half made, and by drawing the free molecules together, and followed each saddle down on both sides. Isomers of one complex are taken to interconvert freely.", "structures": "The lowest few forms of each molecule and the lowest path's saddles were relaxed in ωB97X-D3(BJ), in def2-TZVP with def2-SVP on C and H. So were that path's intermediates, and the reactants' complex and the deepest one where the potential binds them by over 34 kJ/mol, in one whole spin. That functional also gave the harmonic vibrations (by finite differences), the dipoles, the Mayer bond orders and the Hirshfeld charges, whose free atoms are spherical, spin-restricted Hartree–Fock ones.", "energies": "Single points on those structures in def2-TZVPD, with no counterpoise correction. ωB97M-V is the main method, and each molecule has the spin that is lowest in it. Open shells are unrestricted, and so is a singlet saddle, pair's complex or molecule with a partly filled d shell, where ωB97X-D3(BJ) finds that lower. Those states were tested for stability only in that functional, from which the others start. The d⁰ molecules of Cr, Ru and Os were tested too, unless a doubt says otherwise, but are taken as open shells only where all four functionals prefer that by 8 kJ/mol or more, since exact exchange favours it. Other singlet molecules are restricted and untested. r²SCAN has no exact exchange, and usually puts barriers too low. Spin–orbit coupling is left out, but for the levels of free O, OH and halogen atoms, which are from separate first-order PBE0 runs in our DFT code.", "thermal_terms": "Ideal gases at 1 bar, of rigid rotors with unscaled harmonic vibrations, each in one conformer. The entropy of modes under about 100 cm⁻¹ is damped by Grimme's formula. All the methods share these terms."}, "known_errors": ["Against measurements on small molecules, ωB97M-V missed three of our five marks. Its reaction enthalpies are off by 7 kJ/mol on average (8%) in 27 cases with no transition metal, which passed, and by 20 (24%) in 14 with one, which missed. Its 16 rates of abstraction are off threefold on average, which passed. Its 12 other rates are off twentyfold, and their changes between like cases by 106%, which missed. The worst are its only two of transition metals: Ti(NMe2)4 with NH3 is ten million times too slow, for no known reason, and Fe(CO)4 with H2, which changes spin, 20,000 times too fast. Its 20 activation energies are off by 7 kJ/mol (42%), which missed. In that order CCSD(T), which lacks that Ti case, is off by 6%, 16%, elevenfold, eightfold and 21%. Four more cases have no calculated rate. Nearly all the rates are of silanes and germanes, and none is of Mo, W, Ru, Rh or Ir, nor of an exchange between centres, a silylation, an addition to an oxo or a transfer of O.", "In 47 random cases with a rate, most of them small, a separate search from other random starts gave one over ten times higher in 1 (2%), by 300,000 times, and over ten times lower in 2.", "DFT refines only the potential's lowest saddle for a stage, unless that fails. "], "molecules": {"Mo((CH3)3CN)2(N(CH3)2)2": {"spin": "singlet", "reacting_bonds": ["Mo–N 1.96 Å, order 0.81"], "charges_e": ["Mo +0.76"], "dipole_D": 0.44, "symmetry_number": 2}, "Al(CH3)3": {"spin": "singlet", "reacting_bonds": ["Al–C 1.96 Å, order 1.05"], "dipole_D": 0.01, "symmetry_number": 6}, "Mo((CH3)3CN)2(N(CH3)2)(CH3)": {"spin": "singlet", "reacting_bonds": ["Mo–C 2.13 Å, order 1.10"], "charges_e": ["Mo +0.73"], "dipole_D": 1.49, "symmetry_number": 1}, "Al(N(CH3)2)(CH3)2": {"spin": "singlet", "reacting_bonds": ["Al–N 1.78 Å, order 1.14"], "charges_e": ["Al +0.57"], "dipole_D": 0.17, "symmetry_number": 2}}, "reaction_enthalpy_at_298_K_kJ_mol": {"ωB97M-V": -27.8, "PW6B95-D3(BJ)": -23.4, "PBE0-D3(BJ)": -20.6, "r²SCAN-D4": -21.0, "range": "7.2 kJ/mol, 31% of their mean size", "signs": "agree"}, "of_which_zero_point_kJ_mol": 5.8, "reaction_entropy_at_298_K_J_mol_K": -10.0, "ωB97M-V_reaction_free_energy_at_1_bar_kJ_mol": {"100 °C": -24.9, "200 °C": -25.2, "300 °C": -25.6, "400 °C": -26.2}, "paths": [{"whole_spin": "singlet", "tries": 260, "path": "The lowest found, which DFT didn't confirm whole, so it has no rate. A lower one may exist.", "stages": [{"no_saddle_in_DFT": "The potential has one between the reactants' complex and the products' complex. Its run crashed, or ran out of time or memory."}], "lowest_complexes_found": [{"what": "the products' complex", "enthalpy_over_the_free_reactants_at_298_K_kJ_mol": {"ωB97M-V": -181.7, "PW6B95-D3(BJ)": -175.5, "PBE0-D3(BJ)": -167.3, "r²SCAN-D4": -160.7, "range": "21.0 kJ/mol, 12% of their mean size", "signs": "agree"}, "entropy_at_298_K_J_mol_K": -258.0, "parting": ["Mo–N 2.28 Å, order 0.44", "Al–C 4.55 Å, order 0.00"], "forming": ["Mo–C 2.17 Å, order 1.12", "Al–N 1.93 Å, order 0.60"], "other_bonds_between_the_two": ["N–Al 1.93 Å, order 0.58"], "charge_on_the_first_reactants_atoms_e": 0.23}, {"what": "the reactants' complex", "enthalpy_over_the_free_reactants_at_298_K_kJ_mol": {"ωB97M-V": -112.4, "PW6B95-D3(BJ)": -111.9, "PBE0-D3(BJ)": -106.5, "r²SCAN-D4": -105.6, "range": "6.8 kJ/mol, 6% of their mean size", "signs": "agree"}, "entropy_at_298_K_J_mol_K": -227.2, "parting": ["Mo–N 2.08 Å, order 0.64", "Al–C 1.99 Å, order 1.04"], "forming": ["Mo–C 3.63 Å, order 0.04", "Al–N 2.04 Å, order 0.41"], "charge_on_the_first_reactants_atoms_e": 0.37}]}], "notes_on_the_results": {"doubts": ["At 100 °C and 1 bar a complex's free energy in ωB97M-V is 62 kJ/mol under both the free reactants' and the products'. So once collisions have cooled it the pair can be held there."]}, "run_times": ["search over shapes, conformers and spins, with the learned potential OrbMol-v2, 2 runs (42 to 47 atoms): 226 to 395 s each on 16 vCPUs (AMD EPYC).", "ωB97X-D3(BJ) relaxations and vibrations, and single points in four functionals, in PySCF (47 atoms): 9,578 s on 32 vCPUs (Intel Xeon).", "search over shapes, conformers and spins, with the learned potential OrbMol-v2, 2 runs (13 to 18 atoms): 26 to 38 s each on 4 vCPUs (AMD EPYC).", "ωB97X-D3(BJ) relaxations and vibrations, and single points in four functionals, in PySCF (13 atoms): 320 s on 4 vCPUs (AMD EPYC).", "ωB97X-D3(BJ) relaxations and vibrations, and single points in four functionals, in PySCF (42 atoms): 10,297 s on 16 vCPUs (AMD EPYC).", "ωB97X-D3(BJ) relaxations and vibrations, and single points in four functionals, in PySCF (18 atoms): 494 s on 8 vCPUs (Intel Xeon).", "search for a reaction's path, with the learned potential OrbMol-v2 (60 atoms): 5,817 s on 16 vCPUs (AMD EPYC).", "a saddle search in PySCF, with no result as it passed its time limit: 60,004 s on 32 vCPUs (AMD EPYC).", "a saddle search in PySCF, with no result as it passed its time limit: 60,004 s on 60 vCPUs (AMD EPYC).", "ωB97X-D3(BJ) relaxation of a complex, its vibrations, and single points in four functionals, in PySCF, 2 runs (60 atoms): 39,390 to 42,520 s each on 32 vCPUs (AMD EPYC).", "search for a reaction's path, with the learned potential OrbMol-v2 (60 atoms): 8,477 s on 32 vCPUs (AMD EPYC)."]}